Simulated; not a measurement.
{"formula": "Ir4ZnAl3", "space_group": "R-3m", "property": "Bader charges", "method": {"name": "r²SCAN, with Bader's analysis of the density", "program": "our DFT code", "known_error": "In our tests on over 100 crystals, our DFT code's and VASP's mean charges of an element differed by 0.01 e in the median, and by about 0.3 e at most, in perchlorates, where our DFT code's match a calculation with all the electrons."}, "notes": ["Sites are numbered by element in the order of the structure's list, and are given only where an element's atoms differ by 0.05 e or more.", "A Bader charge is not an oxidation state: in a salt it's usually smaller, and in an alloy it also counts how the atoms share the space.", "Our own script averages the atoms' charges, and gives any maximum of the density on a bond between two like atoms of a non-metal or metalloid to those atoms.", "Electrons between the atoms, as in an electride, count as an atom's unless the density has a maximum there.", "The values leave out spin–orbit coupling."], "structure": {"cell": {"a": 4.231, "c": 20.747}, "sites": [["Ir", "6c", 0, 0, 0.1265], ["Ir", "6c", 0, 0, 0.3766], ["Zn", "3a", 0, 0, 0], ["Al", "3b", 0, 0, 0.5], ["Al", "6c", 0, 0, 0.2512]], "relaxed_in": "r²SCAN", "starting_structure": "a guess, made by putting other elements into another crystal's structure, and relaxing or resizing it with learned potentials"}, "values": {"mean_charges_e": {"Ir": -1.87, "Zn": 0.64, "Al": 2.28}, "charges_of_unlike_sites_e": {"Ir1": -1.97, "Ir2": -1.76}, "mean_basin_volumes_Å3": {"Ir": 21.4, "Zn": 9.3, "Al": 4.2}}, "ground_state": {"method": "r²SCAN", "program": "our DFT code", "energy_above_hull_meV_per_atom": 0, "magnetic_order": "none"}, "run_times": {"this_property": ["Our DFT code, r²SCAN single point with Bader charges (8 atoms, 864 k-points): 18 s on 4 vCPUs (AMD EPYC)."]}}